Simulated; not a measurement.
{"series": "Wet etching by water, helped by acetic acid, with 3 further water molecules: Si(OSiH₃)–OSiH₃, with OH or F on the centre", "what_changes": "the number of F groups on the centre", "about": "These values are gathered from the members' own records, and the series may have further members that aren't given here. A pair of members is compared in the methods that have both. The methods disagree on it if two put it in opposite orders, each by more than any stated margin, and it's otherwise too close to tell if one is within that margin. Signs are counted likewise. A percentage is null where the mean size is within the margin. Agreement between methods doesn't show that they're right.", "quantities": [{"quantity": "the free-energy barrier at 25 °C, in kJ/mol, as the largest rise from the separate reactants, their complex or an intermediate", "methods_and_checks": ["Each cluster is a free molecule, whose name gives the bond that breaks after a dash, or as atoms 1 and 2 of its SMILES, and one step's rate isn't a film's etch rate. The functionals' values are def2-TZVPD single points by PySCF 2.15.1, in SMD water unless another continuum is named, on B3LYP-D4's structures, which a learned potential proposed, and with B3LYP-D4's vibrations. Any CCSD(T) is Psi4 1.11's DLPNO, with MP2's correction to the basis limit and ωB97M-V's solvation. The separate reactants are the cluster alone, and the etchant with its waters, each at 1 mol/L but for water, which is pure. Every method's barrier is along the path whose top is the lowest found by ωB97M-V, though it may start from a minimum beside that path, and every method's highest free energy is on that same path, which needn't be the lowest by the other methods. These calculations missed their check against measurements. ωB97M-V's barriers are 13 kJ/mol (17%) off on average for molecules in water, and order 49 of 53 clearly different pairs rightly, but its differences are about as far off as the measured ones are large. Against films' etch rates it's 27 kJ/mol (30%) off for Si, Ge and their compounds, and 44 (54%) too low for metals' oxides. It orders only 24 of 35 clear pairs of films rightly, and wrongly makes nitride faster than silica in dilute HF, and Ge slower than Si in H₂O₂.", "Water's own path also runs in such a bath, so a barrier above water's doesn't mean that this etchant slows the step."], "members": [{"member": "Si(OSiH₃)(OH)₂–OSiH₃", "note": "Associative.", "ωB97M-V": 86.0, "PBE0-D3(BJ)": 81.7, "r²SCAN-D4": 76.6, "LC-ωPBE-D3(BJ)": 85.6, "ωB97M-V in C-PCM": 92.6}, {"member": "Si(OSiH₃)F₂–OSiH₃", "note": "Associative.", "ωB97M-V": 52.8, "PBE0-D3(BJ)": 55.2, "r²SCAN-D4": 47.6, "LC-ωPBE-D3(BJ)": 53.6, "ωB97M-V in C-PCM": 59.2}], "agreement": {"margin": 4.0, "all methods": {"on_each_member's_sign": {"agree": 2, "disagree": 0}, "on_each_pair's_order": {"agree": 1, "disagree": 0}}, "PBE0-D3(BJ) against ωB97M-V": {"on_each_member's_sign": {"agree": 2, "disagree": 0}, "on_each_pair's_order": {"agree": 1, "disagree": 0}, "mean_difference": -0.95, "mean_absolute_difference_as_percent_of_the_mean_size": 4.8, "mean_absolute_difference_in_changes_between_members_as_percent_of_their_mean_size": 20.2}, "r²SCAN-D4 against ωB97M-V": {"on_each_member's_sign": {"agree": 2, "disagree": 0}, "on_each_pair's_order": {"agree": 1, "disagree": 0}, "mean_difference": -7.3, "mean_absolute_difference_as_percent_of_the_mean_size": 10.5, "mean_absolute_difference_in_changes_between_members_as_percent_of_their_mean_size": 12.7}, "LC-ωPBE-D3(BJ) against ωB97M-V": {"on_each_member's_sign": {"agree": 2, "disagree": 0}, "on_each_pair's_order": {"agree": 1, "disagree": 0}, "mean_difference": 0.2, "mean_absolute_difference_as_percent_of_the_mean_size": 0.9, "mean_absolute_difference_in_changes_between_members_as_percent_of_their_mean_size": 3.6}, "ωB97M-V in C-PCM against ωB97M-V": {"on_each_member's_sign": {"agree": 2, "disagree": 0}, "on_each_pair's_order": {"agree": 1, "disagree": 0}, "mean_difference": 6.5, "mean_absolute_difference_as_percent_of_the_mean_size": 9.4, "mean_absolute_difference_in_changes_between_members_as_percent_of_their_mean_size": 0.6}}}, {"quantity": "the path's highest free energy above the separate reactants at 25 °C, in kJ/mol", "methods_and_checks": ["Each cluster is a free molecule, whose name gives the bond that breaks after a dash, or as atoms 1 and 2 of its SMILES, and one step's rate isn't a film's etch rate. The functionals' values are def2-TZVPD single points by PySCF 2.15.1, in SMD water unless another continuum is named, on B3LYP-D4's structures, which a learned potential proposed, and with B3LYP-D4's vibrations. Any CCSD(T) is Psi4 1.11's DLPNO, with MP2's correction to the basis limit and ωB97M-V's solvation. The separate reactants are the cluster alone, and the etchant with its waters, each at 1 mol/L but for water, which is pure. Every method's barrier is along the path whose top is the lowest found by ωB97M-V, though it may start from a minimum beside that path, and every method's highest free energy is on that same path, which needn't be the lowest by the other methods. These calculations missed their check against measurements. ωB97M-V's barriers are 13 kJ/mol (17%) off on average for molecules in water, and order 49 of 53 clearly different pairs rightly, but its differences are about as far off as the measured ones are large. Against films' etch rates it's 27 kJ/mol (30%) off for Si, Ge and their compounds, and 44 (54%) too low for metals' oxides. It orders only 24 of 35 clear pairs of films rightly, and wrongly makes nitride faster than silica in dilute HF, and Ge slower than Si in H₂O₂.", "Water's own path also runs in such a bath, so a barrier above water's doesn't mean that this etchant slows the step."], "members": [{"member": "Si(OSiH₃)(OH)₂–OSiH₃", "ωB97M-V": 86.0, "PBE0-D3(BJ)": 81.7, "r²SCAN-D4": 76.6, "LC-ωPBE-D3(BJ)": 85.6, "ωB97M-V in C-PCM": 92.6}, {"member": "Si(OSiH₃)F₂–OSiH₃", "ωB97M-V": 52.8, "PBE0-D3(BJ)": 55.2, "r²SCAN-D4": 47.6, "LC-ωPBE-D3(BJ)": 53.6, "ωB97M-V in C-PCM": 59.2}], "agreement": {"margin": 4.0, "all methods": {"on_each_member's_sign": {"agree": 2, "disagree": 0}, "on_each_pair's_order": {"agree": 1, "disagree": 0}}, "PBE0-D3(BJ) against ωB97M-V": {"on_each_member's_sign": {"agree": 2, "disagree": 0}, "on_each_pair's_order": {"agree": 1, "disagree": 0}, "mean_difference": -0.95, "mean_absolute_difference_as_percent_of_the_mean_size": 4.8, "mean_absolute_difference_in_changes_between_members_as_percent_of_their_mean_size": 20.2}, "r²SCAN-D4 against ωB97M-V": {"on_each_member's_sign": {"agree": 2, "disagree": 0}, "on_each_pair's_order": {"agree": 1, "disagree": 0}, "mean_difference": -7.3, "mean_absolute_difference_as_percent_of_the_mean_size": 10.5, "mean_absolute_difference_in_changes_between_members_as_percent_of_their_mean_size": 12.7}, "LC-ωPBE-D3(BJ) against ωB97M-V": {"on_each_member's_sign": {"agree": 2, "disagree": 0}, "on_each_pair's_order": {"agree": 1, "disagree": 0}, "mean_difference": 0.2, "mean_absolute_difference_as_percent_of_the_mean_size": 0.9, "mean_absolute_difference_in_changes_between_members_as_percent_of_their_mean_size": 3.6}, "ωB97M-V in C-PCM against ωB97M-V": {"on_each_member's_sign": {"agree": 2, "disagree": 0}, "on_each_pair's_order": {"agree": 1, "disagree": 0}, "mean_difference": 6.5, "mean_absolute_difference_as_percent_of_the_mean_size": 9.4, "mean_absolute_difference_in_changes_between_members_as_percent_of_their_mean_size": 0.6}}}]}